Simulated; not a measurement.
{"step": "Ni(CO)3* → Ni(CO)2* + CO*", "face": "NiSi(111)", "method": "r²SCAN+rVV10 single points in two plane-wave PAW programs, our DFT code and VASP 6.6.1 (at 600 eV, mostly on its GW or hard potentials, with real-space projectors and from a rough start in RPBE), on a saddle and the minima on its two sides, as rev-vdW-DF2 made them from a learned potential's path. They share the slab of 90 atoms, the k-mesh and the smearing. Both values are without spin, so that they can be compared. rev-vdW-DF2 found no moment at the saddle, though r²SCAN may have a lower, magnetic state. The minima needn't be the lowest states of the reactants and products, and a star marks what is adsorbed. This tests the programs, and says nothing of the functional's own error.", "bonded": {"before": "Ni to 1 Ni and 3 Si; C to 1 Si; C to 1 Ni", "top": "Ni to 1 Ni and 3 Si; C to 1 Si; C to 1 Ni", "after": "Ni to 2 Ni and 3 Si; C to 1 Ni"}, "top_above_the_minimum_before_it_eV": {"our DFT code": -0.002, "VASP": -0.001, "difference": "0.001 eV, of values near zero"}, "top_above_the_minimum_after_it_eV": {"our DFT code": 0.234, "VASP": 0.227, "difference": "0.007 eV, 3.0% of their mean size"}, "run_times": ["r²SCAN+rVV10 single point on a slab in our DFT code, with a search for lower electronic states, 3 runs (97 atoms): 162 to 215 s each on 16 vCPUs (AMD EPYC)."]}